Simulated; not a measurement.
{"property": "how strain changes a point defect's energies", "host": "monoclinic HfO2", "formula": "HfO2", "defect": "Si on a site of Hf paired with an interstitial Li", "symbol": "Si_Hf–Li_i", "method": "Plane-wave PAW DFT, in a supercell of 144 sites with one k-point away from Γ, Gaussian smearing of 0.01 eV and no symmetry, at 0 K and without vibrations, dispersion or spin–orbit coupling. Each charge starts from its own lowest site, structure and spin, which a search of many sites, rebonded shapes and random moves had found in r²SCAN and HSE06, without strain and with an older build. HSE06 relaxed the atoms to 0.005 eV/Å without strain, and to 0.01 at each strain of the series. DD-r²SCAN and r²SCAN each moved the atoms again, without strain. Each method has its own lattice and elastic constants, and its cutoff's middle is 510 eV in HSE06, 570 eV in DD-r²SCAN and 570 eV in r²SCAN. DD-r²SCAN is a dielectric-dependent global hybrid on r²SCAN, whose 22.0% of exact exchange is the inverse of r²SCAN's optical permittivity. Each relaxed cell was searched for lower electronic states. A strained one starts from the unstrained structure and magnetic order, so another form may come lower under strain. Dipoles come from the stress less the perfect supercell's, averaged over the defect's own symmetry. Charged formation energies have Kumagai and Oba's correction, with r²SCAN's static permittivity and its slope in the strain. Their dipoles take the band edge's own slope, in place of the program's estimated offset.", "known_error": "Against measurements, and as a share of their mean size, HSE06 missed the volumes of 12 dopants in Si, Ge, GaAs and diamond by 20% on average, the pressure shifts of 16 levels in Si, Ge, GaAs and InP by 19%, and the traceless dipoles of 6 defects in Si and diamond by 26%, with every clear sign right. Most of those levels' shifts are largely the band's own. No other host was checked, and so no oxide or nitride.", "definitions": "Strain and stress are positive in tension. The conventional cell's a lies along x and its b in the plane of x and y, and tensors are listed as xx, yy, zz, yz, xz and xy. The elastic dipole is minus the formation energy's slope in the strain, with the atoms' chemical potentials fixed. The relaxation volume is that energy's slope in the pressure, where 1 Å³ is 6.24 meV/GPa. It's the crystal's change of volume at a fixed number of sites. An atom's listed neighbours are only its nearest, and may leave out bonds that are over about a tenth longer. A charged defect's values depend on where its electrons go, and have the Fermi level tied to the valence band's top unless they name the conduction band. Where a strain splits either edge, dipoles and slopes take its mean, while the series takes the highest valence state and the lowest conduction one. Under biaxial strain the crystal is a film on the named plane with a free face, and under uniaxial stress a bar along the named direction with free sides, both by linear elasticity. The values hold only for the printed form and its copies under the host's symmetry. Any form on an unlike site or along an unlike bond wasn't strained, though it can lie close in energy and have slopes of the other sign.", "notes": [], "host_crystal": {"space_group": "P2_1/c", "a_b_c_Å": {"HSE06": [5.127, 5.174, 5.302], "DD-r²SCAN": [5.102, 5.164, 5.274], "r²SCAN": [5.113, 5.182, 5.295]}, "β_in_HSE06_degrees": 99.6, "volume_per_atom_Å3": {"HSE06": 11.56, "DD-r²SCAN": 11.42, "r²SCAN": 11.53}, "bulk_modulus_GPa": {"HSE06": 209, "DD-r²SCAN": 202, "r²SCAN": 195}, "elastic_constants_in_HSE06_GPa": {"C11": 358, "C12": 180, "C13": 107, "C15": 45, "C22": 421, "C23": 174, "C25": -9, "C33": 305, "C35": 2, "C44": 97, "C46": -11, "C55": 101, "C66": 141}, "band_gap_eV": {"HSE06": 5.72, "DD-r²SCAN": 6.59, "r²SCAN": 4.59}, "gap_under_pressure_meV_per_GPa": {"HSE06": 0.4, "DD-r²SCAN": 7.8, "r²SCAN": 5.4}, "dipole_to_add_per_unit_charge_for_the_conduction_band_in_HSE06_eV": [0.9, 1.7, -2.1, 0.0, -2.7, 0.0]}, "states": [{"charge": 1, "net_spin_μB": 0, "structure_in_HSE06": {"point_group_within_0.1_Å": "1", "in_words": "One Si has 5 O at 1.66 to 1.83 Å, and lies 0.63 Å from a site of Hf, which in the perfect crystal has 7 neighbours at a mean 2.15 Å. One Li lies between the sites, with 5 O at 1.88 to 2.08 Å and 1 Si at 2.43 Å. The host's other largest moves are O by 0.42 Å, O by 0.32 Å and O by 0.32 Å.", "nearest_atoms_Å": ["Si -0.43 0.26 1.10", "Li 0.43 -0.26 -1.10", "O 0.18 0.84 2.54", "O 0.94 -0.82 0.84", "O 0.31 1.40 -0.06", "O -1.91 1.24 1.39", "O -1.48 -1.14 1.65", "O 1.50 -1.66 -1.78", "O -1.25 -1.24 -1.04", "O 0.95 0.77 -2.74", "O -1.93 1.38 -1.36"]}, "Bader_charges_and_volumes_in_HSE06": "Si +3.26 e and 3.1 Å³; Li +0.88 e and 2.6 Å³; the perfect host's Hf +2.77 e and 9.8 Å³; the perfect host's O -1.39 e and 12.5 Å³", "elastic_dipole_eV": {"HSE06": [-10.1, -10.8, 1.8, 3.3, 6.6, -6.6], "DD-r²SCAN": [-10.7, -11.7, 1.5, 3.5, 6.7, -7.0], "r²SCAN": [-9.6, -10.8, 1.8, 3.1, 6.3, -6.7]}, "relaxation_volume_Å3": {"HSE06": -4.4, "DD-r²SCAN": -4.7, "r²SCAN": -4.3}, "relaxation_volume_with_the_Fermi_level_at_the_conduction_band_Å3": {"HSE06": -4.3, "DD-r²SCAN": -3.5, "r²SCAN": -3.5}, "slopes_of_the_formation_energy": {"meV_per_%_of_biaxial_strain": {"(0 0 1)": {"HSE06": 249, "DD-r²SCAN": 258, "r²SCAN": 241}}, "meV_per_%_of_strain_under_uniaxial_stress": {"[1 0 0]": {"HSE06": 94, "DD-r²SCAN": 94, "r²SCAN": 87}}}}, {"charge": -1, "net_spin_μB": 0, "structure_in_HSE06": {"point_group_within_0.1_Å": "1", "in_words": "One Si has 3 O at 1.71 to 1.76 Å and 1 Li at 2.21 Å, and lies 0.69 Å from a site of Hf, which in the perfect crystal has 7 neighbours at a mean 2.15 Å. One Li lies between the sites, with 5 O at 1.95 to 2.23 Å, 1 Si at 2.21 Å and 4 Hf at 2.65 to 2.82 Å. The host's other largest moves are O by 0.33 Å.", "nearest_atoms_Å": ["Si -1.07 0.14 -0.22", "Li 1.07 -0.14 0.22", "O -1.71 1.47 0.65", "O -2.39 -0.94 -0.33", "O -1.31 0.73 -1.86", "O 0.88 1.11 1.70", "O 1.36 1.19 -1.19", "O 0.42 -1.64 1.50", "O 2.95 -1.04 -0.29", "O 0.89 -1.73 -1.34", "Hf 1.83 -2.67 0.38", "Hf 2.26 -0.46 -2.27", "Hf 1.80 2.55 0.35", "Hf 1.38 -0.48 3.00"]}, "Bader_charges_and_volumes_in_HSE06": "Si +1.82 e and 10.1 Å³; Li +0.86 e and 2.6 Å³", "elastic_dipole_eV": {"HSE06": [20.0, 9.9, 7.9, 0.5, 3.4, -3.0], "DD-r²SCAN": [21.6, 10.1, 9.7, 0.6, 3.5, -3.2], "r²SCAN": [20.2, 9.7, 9.2, 0.6, 3.3, -2.9]}, "relaxation_volume_Å3": {"HSE06": 9.5, "DD-r²SCAN": 11.0, "r²SCAN": 10.7}, "relaxation_volume_with_the_Fermi_level_at_the_conduction_band_Å3": {"HSE06": 9.5, "DD-r²SCAN": 9.7, "r²SCAN": 9.9}, "slopes_of_the_formation_energy": {"meV_per_%_of_biaxial_strain": {"(0 0 1)": {"HSE06": -214, "DD-r²SCAN": -214, "r²SCAN": -201}}, "meV_per_%_of_strain_under_uniaxial_stress": {"[1 0 0]": {"HSE06": -135, "DD-r²SCAN": -151, "r²SCAN": -139}}}}], "levels": [{"transition": "(+1/-1)", "above_the_valence_band_eV": {"HSE06": 4.54, "DD-r²SCAN": 5.14, "r²SCAN": 3.82}, "growth_of_its_distance_from_the_valence_band_meV_per_GPa": {"HSE06": 43, "DD-r²SCAN": 49, "r²SCAN": 47}, "growth_of_its_distance_from_the_conduction_band_meV_per_GPa": {"HSE06": -43, "DD-r²SCAN": -41, "r²SCAN": -42}}], "agreement_of_the_methods": "Each of the defect's volumes and slopes has 3 methods. Of the 10 that aren't close to zero, they agree on every sign, and their range is a median 8% of the largest size. They agree on the order of the charges' volumes.", "series_in_HSE06": {"hydrostatic_pressure": {"volume_change_%": [-1.5, 0.0, 1.5], "pressure_GPa": [3.05, 0.0, -3.16], "band_gap_eV": [5.732, 5.718, 5.723], "charge_+1": {"change_in_formation_energy_meV": [-89, 0, 76], "the_same_at_the_conduction_band_meV": [-75, 0, 81], "mean_distance_from_Si_to_its_5_nearest_O_Å": [1.765, 1.769, 1.773], "mean_distance_from_Li_to_its_5_nearest_O_Å": [1.967, 1.979, 1.991]}, "charge_-1": {"change_in_formation_energy_meV": [197, 0, -179], "mean_distance_from_Si_to_its_3_nearest_O_Å": [1.724, 1.726, 1.729], "mean_distance_from_Li_to_its_4_nearest_O_Å": [2.004, 2.029, 2.053]}, "(+1/-1)_above_the_valence_band_eV": [4.684, 4.413]}, "biaxial_strain_on_(0 0 1)": {"strain_%": [-2.0, -1.0, 0.0, 1.0, 2.0], "stress_GPa": [-8.91, -4.41, 0.0, 4.24, 8.28], "volume_change_per_unit_strain": 1.08, "band_gap_eV": [5.882, 5.782, 5.718, 5.67, 5.63], "rise_of_the_valence_top_beyond_its_mean_slope_meV": [-37, -8, 0, -7, -28], "charge_+1": {"change_in_formation_energy_meV": [-570, -267, 0, 228, 414], "the_same_at_the_conduction_band_meV": [-407, -203, 0, 180, 326], "mean_distance_from_Si_to_its_5_nearest_O_Å": [1.755, 1.762, 1.769, 1.775, 1.779], "mean_distance_from_Li_to_its_5_nearest_O_Å": [1.969, 1.973, 1.979, 1.984, 1.99]}, "charge_-1": {"change_in_formation_energy_meV": [430, 213, 0, -214, -428], "mean_distance_from_Si_to_its_3_nearest_O_Å": [1.722, 1.724, 1.726, 1.728, 1.73], "mean_distance_from_Li_to_its_4_nearest_O_Å": [2.02, 2.021, 2.029, 2.04, 2.055]}}, "uniaxial_stress_along_[1 0 0]": {"strain_%": [-1.0, 0.0, 1.0], "stress_GPa": [-2.48, 0.0, 2.59], "volume_change_per_unit_strain": 0.49, "band_gap_eV": [5.737, 5.718, 5.7], "charge_+1": {"change_in_formation_energy_meV": [-92, 0, 93], "the_same_at_the_conduction_band_meV": [-73, 0, 74], "mean_distance_from_Si_to_its_5_nearest_O_Å": [1.767, 1.769, 1.771], "mean_distance_from_Li_to_its_5_nearest_O_Å": [1.979, 1.979, 1.979]}, "charge_-1": {"change_in_formation_energy_meV": [131, 0, -139], "mean_distance_from_Si_to_its_3_nearest_O_Å": [1.729, 1.726, 1.723], "mean_distance_from_Li_to_its_4_nearest_O_Å": [2.014, 2.029, 2.047]}}}, "run_times": ["HSE06 relaxation and search for lower states of the perfect supercell, in the DFT code (144 atoms): 42 s on one H200.", "HSE06 relaxation and search for lower states, in the DFT code, 2 runs (145 atoms): 42 to 44 s each on one H100.", "HSE06 relaxations and searches for lower states under strain of the perfect supercell, in the DFT code, 2 runs (144 atoms): 76 to 92 s each on one H200.", "HSE06 relaxations and searches for lower states under strain of the perfect supercell, in the DFT code (144 atoms): 138 s on one H100.", "HSE06 relaxations and searches for lower states under strain, in the DFT code, 2 runs (145 atoms): 281 to 391 s each on one H100.", "DD-r²SCAN relaxation and search for lower states of the perfect supercell, in the DFT code (144 atoms): 56 s on one H200.", "DD-r²SCAN relaxation and search for lower states, in the DFT code, 2 runs (145 atoms): 60 to 62 s each on one H100.", "r²SCAN relaxation and search for lower states of the perfect supercell, in the DFT code (144 atoms): 178 s on 16 vCPUs (AMD EPYC).", "r²SCAN relaxation and search for lower states, in the DFT code, 2 runs (145 atoms): 157 to 522 s each on 16 vCPUs (AMD EPYC, Intel Xeon 6975P-C)."]}